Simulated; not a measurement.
{"series": "Adsorption of NH2 on hydroxylated Al₂O₃", "what_changes": "its form and face", "about": "These values are gathered from the members' own records, and the series may have further members that aren't given here. A pair of members is compared in the methods that have both. The methods disagree on it if two put it in opposite orders, each by more than any stated margin, and it's otherwise too close to tell if one is within that margin. Signs are counted likewise. A percentage is null where the mean size is within the margin. Agreement between methods doesn't show that they're right.", "quantities": [{"quantity": "adsorption energy, in eV", "methods_and_checks": ["Plane-wave PAW DFT, with one adsorbate in a periodic slab's cell. A learned potential proposed the poses, r²SCAN+rVV10 relaxed the best, and the other functionals took its lowest structure, which they relaxed again on metals and left as it was elsewhere, so another form may be lower in them. Each value is for the lowest structure found in which the adsorbate stays whole, counted from the clean slab and the free adsorbate, and is negative for binding. A member that reacted in every start, or in effect in its lowest structure, is missing. Reactions weren't searched for and no barrier was calculated, so a member with no remark on a lower product may be only metastable too. Members can also differ in their cell, as each one's coverage shows, and unlike surfaces in their slab's thickness and in how fully they're ended."], "members": [{"member": "hydroxylated α-Al₂O₃(0001), with 15.3 bridging OH per nm²", "note": "0.7 per nm²; hydrogen-bonded; its class is unchecked against measurements", "r²SCAN+rVV10": -0.41, "rev-vdW-DF2": -0.39, "RPBE-D3": -0.38, "HSE06-D3": -0.41, "ωB97M-V": -0.39}, {"member": "hydroxylated α-Al₂O₃(1-102), with 4.1 terminal OH and 4.1 bridging OH per nm²", "note": "0.8 per nm²; N bonded to the surface's Al at 1.95 Å, hydrogen-bonded; counted from a metastable form of the clean slab; its class is unchecked against measurements", "r²SCAN+rVV10": -1.78, "rev-vdW-DF2": -1.69, "RPBE-D3": -1.57, "HSE06-D3": -1.65, "ωB97M-V": -1.68}, {"member": "amorphous Al₂O₃ with 7.2 OH per nm²", "note": "0.9 per nm²; N bonded to the surface's Al at 2.00 Å; counted from a metastable form of the clean slab; its class is unchecked against measurements", "r²SCAN+rVV10": -1.07, "rev-vdW-DF2": -1.06, "RPBE-D3": -0.96, "HSE06-D3": -0.97, "ωB97M-V": -0.98}], "agreement": {"margin": 0.05, "all methods": {"on_each_member's_sign": {"agree": 3, "disagree": 0}, "on_each_pair's_order": {"agree": 3, "disagree": 0}}, "rev-vdW-DF2 against r²SCAN+rVV10": {"on_each_member's_sign": {"agree": 3, "disagree": 0}, "on_each_pair's_order": {"agree": 3, "disagree": 0}, "mean_difference": 0.04, "mean_absolute_difference_as_percent_of_the_mean_size": 3.7, "mean_absolute_difference_in_changes_between_members_as_percent_of_their_mean_size": 5.8}, "RPBE-D3 against r²SCAN+rVV10": {"on_each_member's_sign": {"agree": 3, "disagree": 0}, "on_each_pair's_order": {"agree": 3, "disagree": 0}, "mean_difference": 0.117, "mean_absolute_difference_as_percent_of_the_mean_size": 10.7, "mean_absolute_difference_in_changes_between_members_as_percent_of_their_mean_size": 13.1}, "HSE06-D3 against r²SCAN+rVV10": {"on_each_member's_sign": {"agree": 3, "disagree": 0}, "on_each_pair's_order": {"agree": 3, "disagree": 0}, "mean_difference": 0.0767, "mean_absolute_difference_as_percent_of_the_mean_size": 7.1, "mean_absolute_difference_in_changes_between_members_as_percent_of_their_mean_size": 9.5}, "ωB97M-V against r²SCAN+rVV10": {"on_each_member's_sign": {"agree": 3, "disagree": 0}, "on_each_pair's_order": {"agree": 3, "disagree": 0}, "mean_difference": 0.07, "mean_absolute_difference_as_percent_of_the_mean_size": 6.4, "mean_absolute_difference_in_changes_between_members_as_percent_of_their_mean_size": 5.8}}}]}